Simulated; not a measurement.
{"formula": "FrPaZrTe5", "space_group": "Pmma", "property": "orbital make-up of the electronic states", "method": {"name": "r²SCAN+rVV10, with Löwdin's projections of the states", "program": "our DFT code", "known_error": "In our tests on 61 crystals, our DFT code and VASP agreed within 0.05 eV on a centre and 1 point on a share nine times in ten, but another choice of orbitals often changes a share by 10 to 60% of itself, and typically moves a centre by 0.1 eV, or by 0.3 for an early metal's d and 0.7 for a metal's p."}, "notes": ["Our DFT code projects the states on free atoms' orbitals, made orthogonal by Löwdin's method, and our own script averages over energy, so counts and shares are approximate.", "A shell's centre is the mean energy of the middle 80% of its filled states, over all its element's atoms, and its marks are the means around their 10% and 90% points. Its count includes its share of the bonds, so a formally empty shell has one too.", "Energies are from the Fermi level, and states are counted down to −12 eV, or −17 for Pa 6d, Zr 4d, Te 5s and Te 5p. A shell may have gaps between its marks, so its centre is a mean and needn't be a level. Weight in a distant band can pull a mark far out, and the centre too.", "In reality the 5f states of Pa are much changed by spin–orbit coupling and by correlation, which are left out, so their figures are only a rough guide.", "Densities of states are of both spins, and are converged to about 5%, except beside narrow peaks and in dips. Those at the Fermi level are averaged over about 0.1 eV, so beside a steep edge they take in its tail.", "The empty d shell of Fr isn't projected on, though those of Ca, Sr and Ba are. So the other atoms' figures take in part of that weight, and can read up to about a fifth higher than they would beside one of those three.", "The rest of the states lies in shells that aren't named, such as most elements' outer s, or in no orbital, as between the atoms. Most metals' empty p shells aren't projected on, so their neighbours' counts and shares take in part of that weight.", "The d shell of Pa is wide enough to take in part of the neighbours' states, so its weight in the filled states and at the Fermi level can be too high.", "These states are calculated without spin–orbit coupling, which would split Te 5p.", "The remaining notes are on the crystal's structure and ground state.", "Nearly all the compounds of Fr from which the hull is built are copies of like elements' compounds, so a missing competing phase is likelier than usual.", "Few compounds of Pa have been made, so a missing competing phase is likelier than usual.", "A partly filled 5f shell has several states in r²SCAN, and a calculation can end in one that is up to 0.1 eV per atom above the lowest, with another gap and another ranking of the magnetic orders.", "DFT can miss strong correlation in the 5f bands of protactinium, so the real states at the Fermi level may be quite different.", "r²SCAN+rVV10 can give a metal moments that are too large, or that the real one lacks, and can choose the wrong order."], "caution": "The crystal's structure or ground state is in some doubt; see the notes after the results.", "structure": {"cell": {"a": 6.37, "b": 8.374, "c": 10.566}, "sites": [["Fr", "2e", 0.25, 0, 0.2132], ["Pa", "2f", 0.25, 0.5, 0.6611], ["Zr", "2b", 0, 0.5, 0], ["Te", "2f", 0.25, 0.5, 0.2299], ["Te", "4h", 0, 0.255, 0.5], ["Te", "4k", 0.25, 0.2506, 0.8776]], "relaxed_in": "r²SCAN+rVV10", "starting_structure": "a guess, made by putting other elements into another crystal's structure, with its cell estimated from like compounds, by learned potentials and a fit to DFT's volumes"}, "values": {"filled_shells": {"Pa 6d": {"electrons_per_atom": 2.8, "centre_eV": null, "lower_mark_eV": null, "upper_mark_eV": -1.7}, "Pa 5f": {"electrons_per_atom": 1.8, "centre_eV": -1.32, "lower_mark_eV": -3.2, "upper_mark_eV": -0.2}, "Zr 4d": {"electrons_per_atom": 3.0, "centre_eV": -2.79, "lower_mark_eV": null, "upper_mark_eV": -0.7}, "Te 5s": {"electrons_per_atom": 1.7, "centre_eV": -11.18, "lower_mark_eV": -11.9, "upper_mark_eV": -8.5}, "Te 5p": {"electrons_per_atom": 4.3, "centre_eV": -2.73, "lower_mark_eV": -4.5, "upper_mark_eV": -1.1}}, "states_at_the_fermi_level_per_eV_per_atom": 0.19, "mean_states_per_eV_per_atom_in_ranges_from_the_fermi_level": {"−1.5 to 0 eV": 0.47, "−0.3 to 0 eV": 0.31, "0 to 0.3 eV": 0.62, "0 to 1.5 eV": 1.3}, "shares_at_the_fermi_level_percent": {"Pa 5f": 51, "Te 5p": 27, "Zr 4d": 14, "Pa 6d": 4, "Te 5s": 1, "the rest": 2}, "states_at_the_fermi_level_per_eV_per_atom_of_its_element": {"Pa 6d": 0.056, "Pa 5f": 0.77, "Zr 4d": 0.22, "Te 5s": 0.004, "Te 5p": 0.082}}, "ground_state": {"method": "r²SCAN+rVV10", "program": "our DFT code", "energy_above_hull_meV_per_atom": 0, "magnetic_order": "antiferromagnetic"}, "notes_on_the_results": {"notes": ["Part of Pa 6d lies far down, among the s bands, which pull its lower mark down to −11.1 eV, and can pull its centre too, which comes out at −4.07 eV, so neither is given as a value.", "Part of Zr 4d lies far down, among the s bands, which pull its lower mark down to −7.3 eV, so that isn't given as a value.", "Within 1.5 eV of the Fermi level the density of states, per eV and atom and averaged over about 0.1 eV, is highest (2.23) at +0.90 eV. It stays above half of that from +0.48 to +1.18 eV. Within 1.5 eV of the Fermi level it is lowest (0.19) at the Fermi level.", "The remaining notes are on the crystal's structure and ground state.", "The ground state's moments on protactinium are the spins alone, without the orbital moments that spin–orbit coupling brings. The real moments on protactinium, and their order, may be quite different, or they may vanish.", "In its magnetic order, a distortion strains the crystal by up to 0.8% and shifts atoms by up to 0.05 Å, which is averaged out in the structure that is given.", "The ground state's bands, in r²SCAN+rVV10, touch or overlap only slightly, and that functional can close a real gap.", "Spin–orbit coupling takes the ground state's density of states at the Fermi level from 0.19 to 0.11 per eV per atom."]}, "run_times": {"this_property": ["Our DFT code, r²SCAN+rVV10 single point with density of states (32 atoms, 3×3×3 k-mesh, 7×7×7 k-mesh for the density of states, spin-polarised): 8.4 min on 16 vCPUs (Intel Xeon)."]}}